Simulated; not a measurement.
{"property": "segregation of a dopant, solute or vacancy to a planar fault", "host": "C", "host_structure": "diamond-cubic", "fault": "intrinsic stacking fault on (1 1 1)", "guest": "B on a site of C, at a charge of −1", "series": ["Guests on sites of C at the intrinsic stacking fault on (1 1 1) in diamond-cubic C"], "definition": "A segregation energy is that of the cell with the guest at a site, less that with it at the reference, 10.6 Å from the fault's middle. A negative one means that the fault binds the guest. The cell has a uniform background of opposite charge, and no free carriers. The record is for this charge alone, which needn't be the stable one.", "method": "r²SCAN in VASP 6.6.1, with plane waves and PAW, in a fixed periodic cell of 264 sites, in which the faults lie 23 Å apart and the guest 8.7 Å from its images. The learned potential PET-MAD, which knows no charge, relaxed 24 starts, with the guest or its neighbours pushed off each site. r²SCAN relaxed every atom, from each ideal site, shaken and without symmetry. It took the PAW files C and B, and our own optimiser moved the atoms. Any Bader charges are critic2's, on VASP's grid, and any moments are within the PAW spheres. The plane waves had a cutoff of 500 eV, with Gaussian smearing of 0.01 eV, and energies are taken to zero width. The k-mesh was 3×3×1, shifted off Γ. Each final structure was run with and without spin, unless it had closed shells and a gap of over 0.4 eV, and the lower state kept. HSE06 and PBEsol repeated the main sites as single points on r²SCAN's structures, at 500 and 500 eV. The structures were scaled by 0.998 for PBEsol, which brings the pure host to that functional's own volume. HSE06 began from r²SCAN's spin, at the one k-point (¼, ¼, ¼) and with a coarser grid for the orbitals, and its energies add r²SCAN's change from those to its own mesh and grid. There is no spin–orbit coupling, and no vibration or temperature. Neighbours are listed out to 1.88 Å, or to 1.22 times the nearest one's distance if that is more. The clean fault's and the perfect crystal's values are from smaller cells, with their own meshes and cutoffs. VASP's warning BRMIX is harmless where it comes from starting a charged cell with neutral atoms' densities.", "known_errors": "No segregation energy has been checked against a measurement. Wider or longer cells moved ten guests' energies by 0.003 eV (3%) on average, and at most by 0.019. A search with about three times the starts, and harder shakes, changed one of 32 cases drawn at random by over 0.01 eV: an interstitial H, by 0.08. None of those guests had a lone pair. Any checks and tests that are quoted were made in another program, our DFT code, on like cells. On 33 cases in semiconductors, the two programs' segregation energies differed on average by 0.005 eV (2%) in r²SCAN and 0.004 (2%) in HSE06, and at most by 0.04 of 1.5 eV.", "segregation_energy_on_the_site_nearest_the_fault's_middle_eV": {"r2SCAN": -0.103, "HSE06": -0.105, "PBEsol": -0.104}, "agreement": "The methods agree on the sign. They span 0.002, or 2% of their mean size.", "sites": [{"height_ang": -0.26, "segregation_energy_eV": {"r2SCAN": -0.103, "HSE06": -0.105, "PBEsol": -0.104}, "r2SCAN": {"without_the_guest": {"stacking": "hexagonal", "neighbours_ang": "3 C at 1.545, 1 C at 1.564"}, "neighbours_ang": "3 C at 1.584, 1 C at 1.601", "move_off_the_site_ang": 0.0, "bader_charge_e": 2.0, "gap_on_a_mesh_that_misses_the_band_edges_eV": 3.78}}, {"height_ang": -1.82, "segregation_energy_eV": {"r2SCAN": -0.071, "HSE06": -0.074, "PBEsol": -0.074}, "r2SCAN": {"without_the_guest": {"stacking": "hexagonal", "neighbours_ang": "3 C at 1.543, 1 C at 1.564"}, "neighbours_ang": "3 C at 1.580, 1 C at 1.599", "move_off_the_site_ang": 0.0, "bader_charge_e": 2.0, "gap_on_a_mesh_that_misses_the_band_edges_eV": 3.83}}, {"height_ang": -2.34, "segregation_energy_eV": {"r2SCAN": -0.03}, "r2SCAN": {"without_the_guest": {"stacking": "cubic", "neighbours_ang": "4 C at 1.542"}, "neighbours_ang": "4 C at 1.581", "move_off_the_site_ang": 0.0, "bader_charge_e": 2.0, "gap_on_a_mesh_that_misses_the_band_edges_eV": 3.83}}, {"height_ang": -3.88, "segregation_energy_eV": {"r2SCAN": 0.001}, "r2SCAN": {"without_the_guest": {"stacking": "cubic", "neighbours_ang": "4 C at 1.541"}, "neighbours_ang": "4 C at 1.578", "move_off_the_site_ang": 0.0, "bader_charge_e": 2.0, "gap_on_a_mesh_that_misses_the_band_edges_eV": 3.91}}, {"height_ang": -10.05, "segregation_energy_eV": {"r2SCAN": 0.0}, "r2SCAN": {"without_the_guest": {"stacking": "cubic", "neighbours_ang": "4 C at 1.542"}, "neighbours_ang": "4 C at 1.579", "move_off_the_site_ang": 0.0, "bader_charge_e": 2.0, "gap_on_a_mesh_that_misses_the_band_edges_eV": 4.11}}, {"height_ang": 10.57, "role": "the reference", "stands_at_eV": 0.0, "r2SCAN": {"without_the_guest": {"stacking": "cubic", "neighbours_ang": "4 C at 1.542"}, "neighbours_ang": "4 C at 1.579", "move_off_the_site_ang": 0.0, "bader_charge_e": 2.0, "gap_on_a_mesh_that_misses_the_band_edges_eV": 4.12}}], "clean_fault_r2SCAN": {"energy_mJ_per_m2": 287, "expansion_along_the_normal_ang": 0.058, "volume_for_each_site_ang3": 5.66}, "perfect_crystal_r2SCAN": {"space_group": "Fd-3m (227)", "unstrained_cell_to_which_the_indices_refer": {"a_ang": 3.561, "b_ang": 3.561, "c_ang": 3.561, "alpha": 90.0, "beta": 90.0, "gamma": 90.0}, "bulk_modulus_at_fixed_shape_and_sites_GPa": 452, "unstrained_gap_on_its_own_denser_mesh_eV": 4.36}, "structures_r2SCAN": {"about": "The atoms are those nearest the guest, in Å from it, with z along the fault's normal.", "cell_ang": [[7.554, -4.361, 0.0], [0.0, 8.722, 0.0], [0.0, 0.0, 22.672]], "at_a_height_of_-0.26_ang": ["B 0.000 0.000 0.000", "C 1.291 0.745 0.536", "C 0.000 -1.490 0.536", "C -1.291 0.745 0.536", "C 0.000 0.000 -1.601", "C 1.271 2.182 0.008", "C 2.525 0.009 0.008", "C -1.254 -2.191 0.008", "C 1.254 -2.192 0.008", "C -2.525 0.009 0.008", "C -1.271 2.182 0.008", "C 1.256 0.725 -2.093", "C 0.000 -1.450 -2.093", "C -1.256 0.725 -2.093", "C 1.267 0.732 2.088", "C 0.000 -1.463 2.088", "C -1.267 0.732 2.088", "C 0.000 0.000 2.602"], "at_the_reference": ["B 0.000 0.000 0.000", "C 1.289 0.744 -0.525", "C 0.000 -1.488 -0.525", "C -1.289 0.744 -0.525", "C 0.000 0.000 1.581", "C 1.269 0.733 -2.056", "C 1.269 2.182 -0.006", "C 2.524 0.008 -0.006", "C -1.255 -2.190 -0.006", "C 0.000 -1.466 -2.055", "C 1.255 -2.190 -0.006", "C -2.524 0.008 -0.006", "C -1.269 0.733 -2.056", "C -1.269 2.182 -0.006", "C -1.256 -0.725 2.067", "C 1.256 -0.725 2.067", "C 0.000 1.450 2.067"]}, "run_times": ["r²SCAN relaxation of the perfect crystal, in VASP (2 atoms): 87 s on 16 vCPUs (AMD EPYC).", "r²SCAN relaxation of a fault, with single points of it and of the perfect crystal, in VASP (22 atoms): 213 s on 32 vCPUs (AMD EPYC).", "a search of a guest's sites and forms on the learned potential PET-MAD (264 atoms): 275 s on 16 vCPUs (AMD EPYC).", "r²SCAN runs of the wide cell without a guest, in VASP, 2 runs (264 atoms): 739 to 15,160 s each on 32 vCPUs (AMD EPYC).", "r²SCAN relaxation and single point of a guest at one site, in VASP, 6 runs (264 atoms): 5,522 to 11,045 s each on 32 vCPUs (AMD EPYC).", "HSE06 single points on r²SCAN's structures, in VASP, 3 runs (264 atoms): 1,696 to 1,957 s each on 32 vCPUs (AMD EPYC, Intel Xeon).", "PBEsol search for the perfect crystal's volume, in VASP (2 atoms): 15 s on 16 vCPUs (AMD EPYC).", "PBEsol single points on r²SCAN's structures, in VASP, 3 runs (264 atoms): 485 to 795 s each on 32 vCPUs (AMD EPYC)."]}